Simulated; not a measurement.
{"material": "Pnma Pt₂Ge₃(100) on P4₂/nmc HfO₂(101)", "family": "metals on semiconductors and insulators", "design": {"substrate": "HfO2 P4_2/nmc", "film": "Pt2Ge3", "fit": 1}, "method": "One abrupt interface between two stoichiometric slabs in vacuum, at 0 K, with the film strained to the substrate. Indices are on the axes of each space group's standard setting. Each crystal was relaxed beforehand in r²SCAN+rVV10 in VASP. The learned potential PET-MAD ranked its faces and endings, and with D3 chose the arrangement, and but for magnetic metals and some other magnets set the film's thinning and inner displacements and each slab's far face, which DFT holds as they are. r²SCAN+rVV10 in our DFT code (PAW, 480 eV, dipole correction) relaxed up to 6 Å on each side of the interface, and the same atoms of each slab alone, for up to three pairs of endings. The values are those of the pair with the highest work of separation less the cost of its two cuts, which is the potential's less what the bare slabs gain in DFT. Band edges are those of the unstrained bulk crystals in HSE06, plus any spin–orbit shift from r²SCAN in VASP, lined up by the atoms' potentials in each slab's middle, and followed to the interface along any field there.", "check_against_measurements": {"summary": "The barriers were compared with published measurements on 249 pairs, whatever face was measured and with a pair's two barriers related by its measured gap, and were 0.45 eV off for electrons and 0.53 for holes (root mean square), with the largest misses on wide gaps. Their differences between two substrates under one metal beat predicting none, though for electrons only narrowly without the gaps of over 5 eV, but those between two metals on one substrate didn't: they were 0.44 eV off against 0.38, though 70% of those measured at 0.2 eV or more had the right sign. The works were compared with those of 62 pairs, mostly from liquid drops on ceramics or glass and then raised by 28% (the median by which the solid metals' calculated surface energies exceed their liquids' measured surface tensions), and were 0.76 J/m² too high on average, most of all on nitrides, SiC and diamond, and their differences were worse than predicting none (1.04 against 0.54 J/m²). The dipole is unchecked. Where two metals' barriers were calculated to differ by 0.65 eV or more, the measured difference was typically a third of that, so a ranking of metals is the calculation's, and may not hold in real contacts. The 25 electron barriers that were calculated at 0.6 eV or less, with 1.5 eV or more for holes, were 0.5 eV too low on average. About a fifth of the library was added after this comparison: most of its magnets, ordered alloys and semimetals, every crystal of over 24 atoms, and those with Pr, Nd or a noble gas. Eleven electron barriers with those metals, seven of them Cr's, were then 0.77 eV off, or 0.43 without Cr on BN, which was 2.2 eV too low. Three more were stopped unfinished.", "properties": {"electron barrier": {"bar": "missed, with an error in a change of substrate of 0.63 eV, against a bar of 0.40 and 1.31 for predicting no change", "least_change_taken_as_resolved": "0.65 eV"}, "hole barrier": {"bar": "missed, with an error in a change of substrate of 0.80 eV, against a bar of 0.40 and 1.71 for predicting no change", "least_change_taken_as_resolved": "0.8 eV"}}, "failed": {"a barrier's change between two metals on one substrate": "an error of 0.44 eV, against a bar of 0.40 and 0.38 for predicting no change", "work of separation": "an error in a change of 1.04 J/m², against a bar of 0.45 and 0.54 for predicting no change"}}, "known_limit": "Against measurements of liquid metals on crystals with a gap, this method's works of separation did worse than predicting no change. They are those of ideal, clean faces, and can be many times the measured ones, above all on diamond, SiC and nitrides.", "warnings": ["Nothing tests how far the two crystals would react in time, or whether this interface could be grown. Other faces, endings or oxygen contents can give very different values."], "substrate": {"formula": "HfO2", "space_group": "P4_2/nmc", "lattice_lengths_A": [3.564, 3.564, 5.152], "face": "(101)", "cells_in_the_ending": 1, "outer_planes_before_relaxing": "O₂, Hf₂ at 0.9 Å, O₂ at 1.6 Å, O₂ at 3.1 Å", "on_the_relaxed_bare_face": "each element's outermost atom lies at a depth of 0.0 Å for O and 0.8 Å for Hf", "hse06_gap_eV": 6.3, "r2scan_rvv10_gap_without_spin_orbit_coupling_eV": 5.16, "spin_orbit_coupling_included": true, "bare_ionisation_energy_eV": 8.32, "bare_electron_affinity_eV": 2.02}, "film": {"formula": "Pt2Ge3", "space_group": "Pnma", "lattice_lengths_A": [16.372, 3.434, 6.205], "face": "(100)", "cells_in_the_ending": 1, "outer_planes_before_relaxing": "Pt, Ge at 1.0 Å, Ge at 1.6 Å, Pt at 2.6 Å", "on_the_relaxed_bare_face": "each element's outermost atom lies at a depth of 0.0 Å for Pt and 0.7 Å for Ge", "note": "The lattice lengths are the unstrained crystal's, and the bare levels the strained film's.", "bare_work_function_eV": 4.66}, "fit": "1 cell of Pt₂Ge₃(100) on 1 of HfO₂(101), with [010] along [010], in 22.3 Å² and 62 atoms; the film is strained by +3.8% and +1.0% in the plane and −2.0% along its normal", "values": {"electron_barrier_eV": 2.71, "hole_barrier_eV": 3.6, "work_of_separation_J_per_m2": 1.0, "shortest_distance_across_A": 2.2, "interface_dipole_eV": -0.06}, "standard_errors": {"work_of_separation_J_per_m2": 0.04, "electron_barrier_eV": 0.31, "hole_barrier_eV": 0.31, "interface_dipole_eV": 0.36, "shortest_distance_across_A": 0.1}, "definitions": {"electron_barrier_eV": "The substrate's conduction edge less the Fermi level.", "hole_barrier_eV": "The Fermi level less the substrate's valence edge.", "work_of_separation_J_per_m2": "The energy to part the interface into two relaxed slabs, with the film still strained.", "shortest_distance_across_A": "The shortest distance between an atom of the substrate and one of the film.", "interface_dipole_eV": "How far joining raises the film's levels against the substrate's, from where a common vacuum level puts them.", "standard_errors": "Rough allowances for tied endings, a field in a slab, charge in r²SCAN's bands or a semimetal's gap on the k-mesh. They aren't statistical, and leave out the method's own error."}, "search": ["the learned potential PET-MAD, with D3's dispersion, relaxed 32 placings of 2 pairs of endings, and has a work of separation of 1.02 J/m² for this one", "HfO₂ ends, before relaxing and in one cell of its face, in O₂, Hf₂ at 0.9 Å, O₂ at 1.6 Å, O₂ at 3.1 Å", "Pt₂Ge₃ ends, before relaxing and in one cell of its face, in Pt, Ge at 1.0 Å, Ge at 1.6 Å, Pt at 2.6 Å"], "other_endings": ["in the same DFT with Pt₂Ge₃ ending in Ge, Ge at 0.7 Å, Pt₂ at 1.8 Å, Ge at 3.0 Å, which ranks 0.07 J/m² behind: electron barrier 2.09 eV, hole barrier 4.22 eV, dipole +0.66 eV and work of separation 0.92 J/m², with a bare work function of 4.77 eV for Pt₂Ge₃ and Ge–O nearest across (its joined cell's furthest atom, of O, moved 0.54 Å)", "another pair of endings ties with the first, in this ranking or in the potential's alone, so its values could have come first"], "bonding": "shortest distance across 2.20 Å (Pt–O, the film's atom first); contacts within 1.17 times their covalent radii and 0.7 Å of both atoms' shortest: Pt–O 4.5 per nm² at 2.20 Å", "structure": {"cell_A": [[3.564, 0.0, 0.0], [0.0, 6.265, 0.0], [0.0, 0.0, 50.4]], "symbols": "O O Hf Hf O O O O Hf Hf O O O O Hf Hf O O O O Hf Hf O O O O Hf Hf O O O O Hf Hf O O O O Hf Hf O O Ge Ge Pt Pt Ge Ge Pt Ge Ge Pt Ge Ge Pt Pt Ge Ge Pt Ge Ge Pt", "substrate_atoms": 42, "positions_from_the_learned_potential_A": [[1.77, 5.68, 7.19], [0.0, 2.24, 7.4], [0.01, 4.52, 8.12], [1.78, 1.3, 8.03], [1.79, 3.64, 8.71], [3.56, 0.11, 8.95], [1.78, 1.51, 10.09], [0.0, 4.26, 10.36], [0.0, 0.28, 11.0], [1.78, 3.38, 10.95], [1.78, 5.68, 11.58], [0.0, 2.15, 11.85], [1.78, 3.57, 13.04], [0.0, 0.02, 13.32], [0.0, 2.3, 13.91], [1.78, 5.43, 13.91], [1.78, 1.45, 14.5], [0.0, 4.17, 14.79], [1.78, 5.59, 15.97], [0.0, 2.05, 16.25], [0.0, 4.33, 16.84], [1.78, 1.2, 16.84], [1.78, 3.47, 17.43], [0.0, 6.2, 17.72], [1.78, 1.36, 18.9], [0.0, 4.08, 19.18], [0.0, 0.09, 19.77], [1.78, 3.22, 19.77], [1.78, 5.5, 20.36], [0.0, 1.96, 20.65], [1.79, 3.37, 21.85], [3.56, 6.14, 22.16], [3.56, 2.12, 22.69], [1.78, 5.24, 22.7], [1.78, 1.3, 23.39], [0.01, 3.99, 23.59], [1.79, 5.42, 24.76], [3.56, 1.9, 25.08], [3.56, 4.14, 25.63], [1.77, 1.01, 25.59], [1.78, 3.31, 26.3], [0.02, 6.03, 26.56], [3.52, 4.99, 43.21], [1.74, 1.93, 42.51], [1.74, 4.32, 41.55], [3.52, 0.52, 41.4], [3.52, 2.81, 40.33], [1.73, 6.07, 39.69], [1.73, 3.7, 38.71], [1.73, 1.38, 37.74], [3.52, 4.52, 37.18], [3.51, 0.57, 36.19], [3.52, 2.96, 35.22], [1.73, 5.96, 34.58], [1.73, 3.65, 33.56], [3.51, 1.16, 33.34], [3.52, 5.11, 32.32], [1.73, 1.82, 31.72], [1.73, 4.21, 30.66], [1.75, 0.27, 29.77], [3.51, 3.14, 29.37], [3.52, 1.05, 28.3]], "relaxed_positions_A": [[1.77, 5.68, 7.19], [0.0, 2.24, 7.4], [0.01, 4.52, 8.12], [1.78, 1.3, 8.03], [1.79, 3.64, 8.71], [3.56, 0.11, 8.95], [1.78, 1.51, 10.09], [0.0, 4.26, 10.36], [0.0, 0.28, 11.0], [1.78, 3.38, 10.95], [1.78, 5.68, 11.58], [0.0, 2.15, 11.85], [1.78, 3.57, 13.04], [0.0, 0.02, 13.32], [0.0, 2.3, 13.91], [1.78, 5.43, 13.91], [1.78, 1.45, 14.5], [0.0, 4.17, 14.79], [1.78, 5.59, 15.97], [0.0, 2.05, 16.25], [0.0, 4.33, 16.84], [1.78, 1.2, 16.84], [1.78, 3.47, 17.43], [0.0, 6.2, 17.72], [1.78, 1.36, 18.9], [0.0, 4.08, 19.18], [0.0, 0.09, 19.77], [1.78, 3.22, 19.77], [1.78, 5.5, 20.36], [0.0, 1.96, 20.65], [1.78, 3.38, 21.84], [3.56, 6.11, 22.12], [3.56, 2.11, 22.72], [1.78, 5.25, 22.71], [1.78, 1.26, 23.32], [0.01, 3.98, 23.59], [1.79, 5.42, 24.75], [3.56, 1.81, 25.01], [3.56, 4.14, 25.63], [1.77, 1.01, 25.64], [1.78, 3.25, 26.17], [0.02, 5.99, 26.57], [3.55, 5.09, 43.1], [1.76, 2.03, 42.39], [1.76, 4.42, 41.44], [3.54, 0.62, 41.29], [3.54, 2.91, 40.21], [1.76, 6.17, 39.58], [1.76, 3.8, 38.6], [1.75, 1.49, 37.63], [3.54, 4.62, 37.07], [3.54, 0.67, 36.08], [3.54, 3.06, 35.11], [1.76, 6.06, 34.47], [1.76, 3.75, 33.45], [3.54, 1.27, 33.25], [3.54, 5.22, 32.21], [1.76, 1.94, 31.6], [1.76, 4.31, 30.56], [1.76, 0.37, 29.64], [3.54, 3.32, 29.18], [3.54, 1.17, 28.22]], "largest_force_eV_per_A": 0.077}, "run_times": ["structure search with the learned potential PET-MAD and D3 (62 atoms): 136 s on 16 vCPUs (AMD EPYC).", "r²SCAN+rVV10 potentials and edges of a bulk crystal in our DFT code (6 atoms): 4 s on 16 vCPUs (AMD EPYC).", "HSE06 band edges of a bulk crystal in our DFT code (6 atoms): 7 s on 16 vCPUs (AMD EPYC).", "r²SCAN+rVV10 relaxation of a slab in our DFT code, 5 runs (20 to 62 atoms): 24 to 573 s each on 16 vCPUs (AMD EPYC).", "r²SCAN+rVV10 single point of a slab in our DFT code, 5 runs (20 to 62 atoms): 21 to 197 s each on 16 vCPUs (AMD EPYC, Intel Xeon)."]}